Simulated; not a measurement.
{"property": "local vibrational modes of a defect", "host": "bixbyite Y₂O₃", "formula": "Y2O3", "defect": "Al on a site of Y paired with F on a site of O", "symbol": "Al_Y–F_O", "charge": "-1", "space_group_of_the_host": "Ia-3", "series": ["Local modes of Al on a site of Y paired with another defect, in bixbyite Y₂O₃", "Local modes of Al_Y–F_O in bixbyite Y₂O₃, by charge", "Local modes of Al_Y–F_O(-1) across hosts"], "method": "Every value is calculated by DFT, and not measured, in the plane-wave PAW program VASP 6.6.1, and is in the meta-GGA r²SCAN unless it's under another method's name. The cell has 80 sites, on the lattice of r²SCAN in our DFT code, with one mean-value k-point, a cutoff of 500 eV and the PAW files Al, F_GW_new, O_GW_new and Y_sv. Its charge has a uniform background, and its forces no correction for that. Each run began with a rough one in PBEsol, from neutral atoms, whose mismatch in charge can set off a BRMIX warning there. The form and spin that it starts from were the lowest at this charge in HSE06, in a search of many sites, shapes and spins in our DFT code, on an earlier build, in which this charge is stable for some Fermi levels. That leaves out states whose carrier spreads into the host's bands. Such a search misses a lower form in about 4% of cases. r²SCAN relaxed that start, and moved each light atom (Al#2 and F#1) by ±0.02 Å along three axes. The other force constants began as the perfect supercell's in r²SCAN, with guessed springs for new bonds. Those that a local mode needs were then calculated, by further moves along it, until at least 95% of it lay along calculated moves. That analysis is by our own code. To compare methods, the screened hybrid HSE06 and the GGAs PBEsol and RPBE were each set to relax the defect in that cell, and to move it there along the highest of those modes, up to three (only the highest of a degenerate set), allowing for a small change in their shape. All keep that one lattice. Each method's own would change its values. There is no dispersion term, spin–orbit coupling, temperature or zero-point expansion of the lattice.", "lab_check": "For modes of heavier atoms, r²SCAN passed a check against 45 measured lines in semiconductors, with none in an oxide. It found no mode for one. Its harmonic values of the rest were 2.0% off on average and 9% at worst, and its changes between defects in one host were 8% off, with the right sign in 269 of the 270 that were over 3%. HSE06 was about 2% off, and PBEsol and RPBE 3 to 4% too low. Over both H and heavier atoms, 45 isotope shifts were 4.6% off. Most of the measured lines were read in abstracts, reviews and tables, and no mode in a gap of the host's bands was among them.", "known_error": "In 95 defects in oxides, nitrides and other crystals with wide gaps, a cell of about twice this size changed local modes by 0.5% on average and 2.6% at most, but for one that relaxed otherwise. A 2×2×2 k-mesh changed those of about 120 defects by 0.2% on average and 3% at most. Harder PAW files at 950 eV changed 115 defects' modes by 0.5% on average and 7% at most. Moving every atom changed three defects' by at most 0.2%. A mode near a band's edge can count as local in one cell and not in another, and one can be missed if it's weakly localised, above all in a gap, or if it lies mostly on a displaced neighbour. Under 1,000 cm⁻¹ HSE06's values, which come from its forces, are now and then rough. ", "definitions": "A local mode here lies outside the perfect crystal's phonon bands (over 1% above their top, or in a gap and 2.5% clear of them), and has at least 30% of its kinetic energy on the light atoms and their neighbours. The defect's other atoms may have modes of their own, which are given apart, and only where they were calculated and lie over 2% above the bands. The point group is that of the atoms within about 3 Å of the defect, to 0.05 Å. Modes that it makes degenerate are given as one, at their mean, since the cell's shape and its k-points can split them, and can lower the point group too. Wavenumbers are harmonic unless they're called anharmonic, and are for each element's commonest isotope. Whether a mode shows in infrared absorption or Raman scattering isn't calculated. A light atom's force constants and own wavenumbers are with every other atom held, along its three principal axes, and aren't lines of a spectrum. Its quartiles are those of the wavenumbers among which its kinetic energy along that axis is shared once all atoms move. Inside the host's bands these are rough, since they rest mostly on the perfect crystal's force constants, and are no sharp lines. A small v is a vacancy.", "notes": ["In the search r²SCAN preferred a somewhat different structure, so in r²SCAN this one may be metastable."], "structure_in_r²SCAN": {"shape": "One F lies on a 4-fold site of O, with 3 Y at 2.26 to 2.38 Å and 2 O at 2.82 to 2.84 Å. One Al lies between the sites, with 3 O at 1.82 to 1.86 Å and 3 Y at 2.96 to 3.02 Å. A 6-fold site of Y is empty, 2.55 Å from the F and 1.23 Å from the Al. Those two atoms are 3.71 Å apart.", "point_group": "C1", "atoms_Å": {"F#1": "0.000 0.000 0.000", "Al#2": "1.801 2.139 2.441", "O#3": "2.428 0.505 2.933", "O#4": "2.396 2.388 0.728", "O#5": "0.239 2.698 3.275", "Y#6": "1.335 -1.600 -0.874", "Y#7": "-1.431 1.573 -0.818", "Y#8": "-1.384 -1.182 1.538", "O#9": "0.032 -2.736 0.680", "Y#10": "3.901 1.635 4.462", "Y#11": "3.881 4.096 1.617", "Y#12": "1.462 4.424 4.378", "O#13": "-0.505 3.135 0.384"}, "largest_force_left_eV/Å": 0.007}, "electrons_in_r²SCAN": {"net_spin_μB": 0, "least_gap_within_one_spin_at_the_k_point_eV": 1.69, "energies_of_other_net_spins_above_it_unrelaxed_eV": {"2 μB": 1.69}}, "top_of_the_host's_phonon_bands_in_r²SCAN": "619 cm⁻¹, from the force constants of a perfect cell of 160 sites. Those lack the long-range field of the longest longitudinal optical waves, which may lie higher, or in a gap. Without that field a gap among the optical bands can also close, and a mode in it then isn't listed.", "local_modes": [{"r²SCAN_wavenumber_cm⁻¹": 659, "degeneracy": 1, "lies": "6% above the host's phonon bands", "shares_of_its_kinetic_energy": {"O#3": 0.22, "Al#2": 0.21, "O#4": 0.18, "O#13": 0.05, "O#5": 0.02}, "moves_for_a_longest_of_1": {"Al#2": "-0.10 -0.46 0.59", "O#3": "-0.15 0.94 -0.30", "O#4": "0.19 0.09 -0.88", "O#5": "0.27 0.04 -0.13", "O#9": "-0.03 0.01 -0.06", "O#13": "0.25 -0.11 -0.39"}, "changes_of_bonds_with_those_moves": {"Al#2–O#3": -1.52, "Al#2–O#4": 1.55, "Al#2–O#5": -0.48, "Al#2–Y#10": -0.43, "Al#2–Y#11": 0.56}, "direction_of_Al#2's_move": "10° from a ⟨110⟩ direction", "by_method_cm⁻¹": {"r²SCAN": 659, "HSE06": 653, "PBEsol": 626, "RPBE": 645}, "methods'_range_as_%_of_their_mean": 5.1}, {"r²SCAN_wavenumber_cm⁻¹": 655, "degeneracy": 1, "lies": "6% above the host's phonon bands, but so near them that the longest longitudinal optical waves, which the cell lacks, may reach it", "shares_of_its_kinetic_energy": {"O#3": 0.31, "Al#2": 0.2, "O#4": 0.09, "O#13": 0.07, "O#5": 0.06}, "moves_for_a_longest_of_1": {"Al#2": "-0.39 0.45 0.19", "O#3": "0.28 -0.94 0.20", "O#4": "0.16 0.02 -0.51", "O#5": "0.44 -0.06 -0.08", "O#9": "0.03 0.04 0.00", "O#13": "0.17 -0.15 -0.41"}, "changes_of_bonds_with_those_moves": {"Al#2–O#3": 1.48, "Al#2–O#4": 0.78, "Al#2–O#5": -0.98, "Al#2–Y#10": 0.23, "Al#2–Y#12": -0.53}, "direction_of_Al#2's_move": "18° from a ⟨110⟩ direction", "isotopes_in_r²SCAN": [{"change": "¹⁸O in place of ¹⁶O at O#3", "wavenumber_cm⁻¹": 639, "shift_cm⁻¹": -16.4}], "by_method_cm⁻¹": {"r²SCAN": 655, "HSE06": 648, "PBEsol": 619, "RPBE": 638}, "methods'_range_as_%_of_their_mean": 5.6}], "light_atoms_in_r²SCAN": [{"atom": "Al#2", "neighbours_Å": {"O#3": 1.818, "O#4": 1.83, "O#5": 1.857, "Y#10": 2.958, "Y#11": 2.973, "Y#12": 3.015}, "principal_axes": [{"axis": "-0.54 -0.09 0.84", "force_constant_eV/Å²": 20.3, "own_wavenumber_cm⁻¹": 452, "quartiles_cm⁻¹": [290, 370, 580]}, {"axis": "-0.43 0.89 -0.18", "force_constant_eV/Å²": 19.0, "own_wavenumber_cm⁻¹": 437, "quartiles_cm⁻¹": [260, 340, 570]}, {"axis": "0.73 0.45 0.51", "force_constant_eV/Å²": 12.2, "own_wavenumber_cm⁻¹": 351, "quartiles_cm⁻¹": [280, 300, 410]}]}, {"atom": "F#1", "neighbours_Å": {"Y#6": 2.26, "Y#7": 2.279, "Y#8": 2.383, "O#9": 2.819}, "principal_axes": [{"axis": "-0.65 0.76 0.06", "force_constant_eV/Å²": 11.1, "own_wavenumber_cm⁻¹": 399, "quartiles_cm⁻¹": [360, 400, 420]}, {"axis": "-0.53 -0.51 0.67", "force_constant_eV/Å²": 5.02, "own_wavenumber_cm⁻¹": 268, "quartiles_cm⁻¹": [240, 250, 260]}, {"axis": "0.54 0.40 0.74", "force_constant_eV/Å²": 2.26, "own_wavenumber_cm⁻¹": 180, "quartiles_cm⁻¹": [130, 160, 200]}]}], "bonds_by_method_Å": {"mean from Al#2 to O#3, O#4 and O#5": {"r²SCAN": 1.835, "HSE06": 1.841, "PBEsol": 1.855, "RPBE": 1.849}, "mean from F#1 to Y#6 and Y#7": {"r²SCAN": 2.269, "HSE06": 2.27, "PBEsol": 2.269, "RPBE": 2.285}}, "host_crystal": {"primitive_cell_Å": ["5.3045 5.3045 5.3045", "5.3045 -5.3045 -5.3045", "-5.3045 5.3045 -5.3045"], "supercell_matrices": {"80 sites": [[1, 0, 1], [0, 1, 1], [-1, -1, 0]]}}, "run_times": ["r²SCAN relaxation, force constants and local modes, in VASP, in the small cell (80 atoms): 3,190 s on 16 vCPUs (Intel Xeon).", "HSE06 relaxation and displacements, in VASP, in the small cell (80 atoms): 3,454 s on 32 vCPUs (Intel Xeon).", "PBEsol relaxation and displacements, in VASP, in the small cell (80 atoms): 725 s on 16 vCPUs (AMD EPYC).", "RPBE relaxation and displacements, in VASP, in the small cell (80 atoms): 621 s on 16 vCPUs (Intel Xeon).", "r²SCAN single point at another spin, in VASP, in the small cell (80 atoms): 239 s on 16 vCPUs (AMD EPYC)."]}